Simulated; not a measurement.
{"material": "R-3m GeSb₂Te₄(0001) on I4/mcm TlInTe₂(100)", "family": "junctions of semiconductors and insulators", "design": {"substrate": "TlInTe2", "film": "GeSb2Te4", "fit": 1}, "method": "One abrupt interface between two stoichiometric slabs in vacuum, at 0 K, with the film strained to the substrate. Indices are on the axes of each space group's standard setting. Each crystal was relaxed beforehand in r²SCAN+rVV10 in VASP. The learned potential PET-MAD ranked its faces and endings, and with D3 chose the arrangement, and but for magnetic metals and some other magnets set the film's thinning and inner displacements and each slab's far face, which DFT holds as they are. r²SCAN+rVV10 in our DFT code (PAW, 480 eV, dipole correction) relaxed up to 6 Å on each side of the interface, and the same atoms of each slab alone, for up to three pairs of endings. The values are those of the pair with the highest work of separation less the cost of its two cuts, which is the potential's less what the bare slabs gain in DFT. Band edges are those of the unstrained bulk crystals in HSE06, plus any spin–orbit shift, lined up by the atoms' potentials in each slab's middle, and followed to the interface along any field there. The spin–orbit shifts of TlInTe₂ and GeSb₂Te₄ are HSE06's own, on that build. They're how far the whole zone's edges move, against the mean potential, when the coupling is turned on.", "check_against_measurements": {"summary": "The valence offsets were compared with published measurements on 103 pairs, whatever face was measured, and the conduction offsets on 40, many of them derived from measured gaps. They were 0.91 and 0.93 eV off (root mean square). Half of the valence offsets were within 0.38 eV, but 19 missed by over 1 eV, and the worst by 3.9 eV. Sorted afterwards, those with a face that is said to be made neutral by a partly filled plane, or with a warning of a field, did no better than predicting no change, and those with a gap of over 6 eV were about 1.2 eV off. The work and the dipole are unchecked. About a fifth of the library was added after this comparison: most of its magnets, ordered alloys and semimetals, every crystal of over 24 atoms, and those with Pr, Nd or a noble gas.", "properties": {"valence offset": {"bar": "missed, with a mean error in a change of 0.92 eV, against a bar of 0.35 and 1.76 for predicting no change", "least_change_taken_as_resolved": "0.95 eV"}, "conduction offset": {"bar": "missed, with a mean error in a change of 0.70 eV, against a bar of 0.35 and 1.42 for predicting no change", "least_change_taken_as_resolved": "0.95 eV"}}}, "known_limit": "Our DFT code often warns that a k-mesh, which is shifted off Γ, lacks the crystal's symmetry. For 107 bulk crystals with that warning, the HSE06 gaps were within 0.1 eV of VASP's. Its effect on the slabs is untested.", "warnings": ["GeSb₂Te₄ is a small ordered cell, which stands for a crystal whose mixed atoms are usually disordered. Its gap and band edges may differ from a random one's by a few tenths of an eV.", "Nothing tests how far the two crystals would react in time, or whether this interface could be grown. Other faces, endings or oxygen contents can give very different values."], "caution": "Some of these results are doubtful; see the notes after them.", "substrate": {"formula": "TlInTe2", "space_group": "I4/mcm", "lattice_lengths_A": [8.534, 8.534, 7.23], "face": "(100)", "cells_in_the_ending": 1, "outer_planes_before_relaxing": "Te₂, Tl₂In₂ at 1.5 Å", "on_the_relaxed_bare_face": "each element's outermost atom lies at a depth of 0.0 Å for Te, 1.5 Å for In and 1.7 Å for Tl", "hse06_gap_eV": 0.84, "r2scan_rvv10_gap_without_spin_orbit_coupling_eV": 0.71, "spin_orbit_coupling_included": true, "bare_ionisation_energy_eV": 5.48, "bare_electron_affinity_eV": 4.64}, "film": {"formula": "GeSb2Te4", "space_group": "R-3m", "lattice_lengths_A": [4.26, 4.26, 41.25], "face": "(0001)", "cells_in_the_ending": 1, "outer_planes_before_relaxing": "Te, Sb at 1.7 Å", "on_the_relaxed_bare_face": "each element's outermost atom lies at a depth of 0.0 Å for Te, 1.7 Å for Sb and 5.4 Å for Ge", "note": "The lattice lengths are the unstrained crystal's, and the bare levels the strained film's.", "hse06_gap_eV": 0.12, "r2scan_rvv10_gap_without_spin_orbit_coupling_eV": 0.31, "spin_orbit_coupling_included": true, "bare_ionisation_energy_eV": 4.57, "bare_electron_affinity_eV": 4.44}, "fit": "4 cells of GeSb₂Te₄(0001) on 1 of TlInTe₂(100), with [10-10] along [001], in 61.7 Å² and 104 atoms; the film is strained by +0.2% and −2.0% in the plane and +1.1% along its normal", "values": {"valence_offset_eV": 0.92, "conduction_offset_eV": 0.2, "work_of_separation_J_per_m2": 0.23, "shortest_distance_across_A": 3.71, "interface_dipole_eV": 0.01, "alignment": "a broken gap (type III), with the lower conduction edge in TlInTe₂ and the higher valence edge in GeSb₂Te₄"}, "standard_errors": {"valence_offset_eV": 0.2, "conduction_offset_eV": 0.2, "interface_dipole_eV": 0.2}, "definitions": {"valence_offset_eV": "The film's valence edge less the substrate's.", "conduction_offset_eV": "The film's conduction edge less the substrate's.", "work_of_separation_J_per_m2": "The energy to part the interface into two relaxed slabs, with the film still strained.", "shortest_distance_across_A": "The shortest distance between an atom of the substrate and one of the film.", "interface_dipole_eV": "How far joining raises the film's levels against the substrate's, from where a common vacuum level puts them.", "standard_errors": "Rough allowances for tied endings, a field in a slab, charge in r²SCAN's bands or a semimetal's gap on the k-mesh. They aren't statistical, and leave out the method's own error."}, "search": ["the learned potential PET-MAD, with D3's dispersion, relaxed 32 placings, and has a work of separation of 0.24 J/m² for this one", "TlInTe₂ ends, before relaxing and in one cell of its face, in Te₂, Tl₂In₂ at 1.5 Å", "GeSb₂Te₄ ends, before relaxing and in one cell of its face, in Te, Sb at 1.7 Å"], "other_endings": [], "bonding": "shortest distance across 3.71 Å (Te–Te, the film's atom first); contacts within 1.17 times their covalent radii and 0.7 Å of both atoms' shortest: none", "structure": {"cell_A": [[7.23, 0.0, 0.0], [0.0, 8.534, 0.0], [0.0, 0.0, 67.2]], "symbols": "Te Te Tl Tl In In Te Te Te Te Tl Tl In In Te Te Te Te Tl Tl In In Te Te Te Te Tl Tl In In Te Te Te Te Tl Tl In In Te Te Te Te Tl Tl In In Te Te Te Sb Te Ge Te Sb Te Te Sb Te Ge Te Sb Te Te Sb Te Ge Te Sb Te Te Sb Te Ge Te Sb Te Te Sb Te Ge Te Sb Te Te Sb Te Ge Te Sb Te Te Sb Te Ge Te Sb Te Te Sb Te Ge Te Sb Te", "substrate_atoms": 48, "positions_from_the_learned_potential_A": [[3.61, 6.98, 7.51], [7.22, 1.57, 7.51], [1.81, 4.28, 9.23], [5.42, 4.25, 9.23], [1.8, 0.01, 8.98], [5.42, 0.0, 8.98], [3.61, 1.52, 10.58], [7.23, 7.03, 10.57], [7.23, 2.72, 11.85], [3.62, 5.81, 11.85], [5.42, 0.0, 13.38], [1.81, 0.0, 13.38], [5.42, 4.27, 13.38], [1.81, 4.27, 13.38], [0.0, 5.81, 14.92], [3.62, 2.73, 14.92], [3.62, 7.0, 16.11], [0.0, 1.54, 16.11], [1.81, 4.27, 17.65], [5.42, 4.27, 17.65], [1.81, 8.53, 17.65], [5.42, 0.0, 17.65], [3.62, 1.54, 19.19], [0.0, 7.0, 19.19], [7.23, 2.73, 20.38], [3.62, 5.81, 20.38], [5.42, 0.0, 21.92], [1.81, 0.0, 21.92], [5.42, 4.27, 21.92], [1.81, 4.27, 21.92], [0.0, 5.81, 23.46], [3.62, 2.73, 23.46], [3.62, 7.0, 24.64], [0.0, 1.54, 24.64], [1.81, 4.27, 26.18], [5.42, 4.27, 26.18], [1.81, 8.53, 26.18], [5.42, 0.0, 26.18], [3.62, 1.53, 27.74], [0.0, 7.0, 27.74], [0.0, 2.71, 28.97], [3.61, 5.81, 28.96], [5.39, 0.01, 30.37], [1.77, 8.51, 30.44], [5.41, 4.25, 30.5], [1.8, 4.27, 30.52], [7.2, 5.8, 32.0], [3.6, 2.71, 32.0], [6.09, 3.15, 59.69], [4.91, 5.29, 57.98], [3.72, 3.15, 55.95], [6.15, 3.15, 54.28], [4.95, 5.28, 52.58], [0.14, 5.29, 50.55], [6.18, 3.15, 48.83], [4.92, 5.29, 45.84], [3.73, 3.15, 44.12], [6.15, 3.15, 42.09], [4.94, 5.29, 40.39], [0.14, 5.27, 38.75], [6.21, 3.15, 36.69], [4.97, 5.29, 34.97], [6.09, 7.42, 59.69], [4.91, 1.02, 57.98], [3.72, 7.42, 55.95], [6.15, 7.42, 54.28], [4.95, 1.02, 52.58], [0.14, 1.02, 50.55], [6.18, 7.42, 48.83], [4.92, 1.02, 45.84], [3.73, 7.42, 44.12], [6.15, 7.42, 42.09], [4.94, 1.02, 40.39], [0.16, 1.03, 38.71], [6.2, 7.41, 36.67], [5.05, 0.97, 34.96], [2.48, 5.28, 59.69], [1.29, 7.42, 57.98], [0.1, 5.29, 55.95], [2.53, 5.29, 54.28], [1.34, 7.42, 52.58], [3.75, 7.42, 50.55], [2.56, 5.28, 48.83], [1.31, 7.42, 45.84], [0.11, 5.29, 44.12], [2.53, 5.29, 42.09], [1.33, 7.42, 40.39], [3.77, 7.42, 38.71], [2.6, 5.29, 36.69], [1.44, 7.47, 34.96], [2.48, 1.02, 59.69], [1.29, 3.16, 57.98], [0.1, 1.02, 55.95], [2.53, 1.02, 54.28], [1.34, 3.15, 52.58], [3.75, 3.16, 50.55], [2.56, 1.02, 48.83], [1.31, 3.15, 45.84], [0.11, 1.02, 44.12], [2.53, 1.02, 42.09], [1.33, 3.15, 40.39], [3.75, 3.18, 38.74], [2.58, 1.03, 36.67], [1.36, 3.15, 34.96]], "relaxed_positions_A": [[3.61, 6.98, 7.51], [7.22, 1.57, 7.51], [1.81, 4.28, 9.23], [5.42, 4.25, 9.23], [1.8, 0.01, 8.98], [5.42, 0.0, 8.98], [3.61, 1.52, 10.58], [7.23, 7.03, 10.57], [7.23, 2.72, 11.85], [3.62, 5.81, 11.85], [5.42, 0.0, 13.38], [1.81, 0.0, 13.38], [5.42, 4.27, 13.38], [1.81, 4.27, 13.38], [0.0, 5.81, 14.92], [3.62, 2.73, 14.92], [3.62, 7.0, 16.11], [0.0, 1.54, 16.11], [1.81, 4.27, 17.65], [5.42, 4.27, 17.65], [1.81, 8.53, 17.65], [5.42, 0.0, 17.65], [3.62, 1.54, 19.19], [0.0, 7.0, 19.19], [7.23, 2.73, 20.38], [3.62, 5.81, 20.38], [5.42, 0.0, 21.92], [1.81, 0.0, 21.92], [5.42, 4.27, 21.92], [1.81, 4.27, 21.92], [0.0, 5.81, 23.46], [3.62, 2.73, 23.46], [3.62, 7.0, 24.64], [0.0, 1.54, 24.64], [1.81, 4.27, 26.18], [5.42, 4.27, 26.18], [1.81, 8.53, 26.18], [5.42, 0.0, 26.18], [3.61, 1.52, 27.74], [0.0, 7.01, 27.74], [0.0, 2.7, 28.92], [3.62, 5.83, 28.92], [5.39, 0.03, 30.34], [1.77, 8.49, 30.31], [5.42, 4.26, 30.49], [1.81, 4.27, 30.49], [7.23, 5.84, 31.94], [3.61, 2.69, 31.94], [6.08, 3.16, 59.7], [4.89, 5.29, 57.99], [3.7, 3.16, 55.96], [6.13, 3.16, 54.29], [4.94, 5.29, 52.59], [0.12, 5.3, 50.56], [6.16, 3.16, 48.84], [4.91, 5.29, 45.85], [3.71, 3.16, 44.13], [6.13, 3.16, 42.1], [4.93, 5.29, 40.4], [0.13, 5.27, 38.71], [6.21, 3.16, 36.69], [4.97, 5.29, 34.96], [6.08, 7.42, 59.7], [4.89, 1.03, 57.99], [3.7, 7.43, 55.96], [6.13, 7.43, 54.29], [4.94, 1.02, 52.59], [0.12, 1.03, 50.56], [6.16, 7.42, 48.84], [4.91, 1.02, 45.85], [3.71, 7.43, 44.13], [6.13, 7.43, 42.1], [4.93, 1.03, 40.4], [0.15, 1.02, 38.68], [6.19, 7.41, 36.67], [5.04, 0.98, 34.95], [2.46, 5.29, 59.7], [1.28, 7.43, 57.99], [0.09, 5.29, 55.96], [2.52, 5.29, 54.29], [1.32, 7.42, 52.59], [3.74, 7.43, 50.56], [2.55, 5.29, 48.84], [1.29, 7.43, 45.85], [0.1, 5.29, 44.13], [2.52, 5.29, 42.1], [1.31, 7.43, 40.4], [3.76, 7.43, 38.68], [2.6, 5.29, 36.69], [1.43, 7.47, 34.96], [2.46, 1.02, 59.7], [1.28, 3.16, 57.99], [0.09, 1.03, 55.96], [2.52, 1.03, 54.29], [1.32, 3.16, 52.59], [3.74, 3.16, 50.56], [2.55, 1.02, 48.84], [1.29, 3.16, 45.85], [0.1, 1.03, 44.13], [2.52, 1.02, 42.1], [1.31, 3.16, 40.4], [3.75, 3.18, 38.71], [2.58, 1.03, 36.67], [1.36, 3.16, 34.96]], "largest_force_eV_per_A": 0.052}, "notes_on_the_results": {"warnings": ["Spin–orbit coupling may close or invert GeSb₂Te₄'s gap, so its edges may be out by a few tenths of an eV.", "In r²SCAN's narrower gaps the two crystals' bands overlap, so charge that passes between them may make the offsets too small.", "The comparison with measurements had no search of the whole zone, and took every spin–orbit shift from r²SCAN, so it doesn't test how the edges of TlInTe₂ and GeSb₂Te₄ are found here."]}, "run_times": ["structure search with the learned potential PET-MAD and D3 (104 atoms): 121 s on 16 vCPUs (Intel Xeon).", "r²SCAN+rVV10 potentials and edges of a bulk crystal in our DFT code, 2 runs (7 to 8 atoms): 8 to 18 s each on 16 vCPUs (Intel Xeon).", "HSE06 band edges of a bulk crystal in our DFT code, 2 runs (7 to 8 atoms): 12 to 31 s each on 16 vCPUs (AMD EPYC).", "r²SCAN+rVV10 relaxation of a slab in our DFT code, 3 runs (48 to 104 atoms): 37 to 182 s each on 16 vCPUs (AMD EPYC).", "r²SCAN+rVV10 single point of a slab in our DFT code, 3 runs (48 to 104 atoms): 54 to 245 s each on 16 vCPUs (AMD EPYC, Intel Xeon).", "HSE06 band edges of TlInTe₂, at listed points and over the zone, in our DFT code (8 atoms): 14 s on 16 vCPUs (Intel Xeon).", "HSE06 band edges of TlInTe₂ over the zone, without and with spin–orbit coupling, each started from r²SCAN, in our DFT code (8 atoms): 104 s on 16 vCPUs (Intel Xeon).", "HSE06 band edges of GeSb₂Te₄, at listed points and over the zone, in our DFT code (7 atoms): 35 s on 16 vCPUs (Intel Xeon).", "HSE06 band edges of GeSb₂Te₄ over the zone, without and with spin–orbit coupling, each started from r²SCAN, in our DFT code (7 atoms): 131 s on 16 vCPUs (Intel Xeon)."]}